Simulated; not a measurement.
{"property": "nucleation of a metal on a surface: a small cluster, flat against heaped", "metal": "Mg", "atoms": 4, "substrate": "bare β-Si₃N₄(0001)", "series": ["Mg clusters on bare β-Si₃N₄(0001), by the number of atoms", "Clusters of 4 atoms on bare β-Si₃N₄(0001), by the metal", "Clusters of 4 Mg atoms, by the substrate"], "slab": "The slab was cut from the bulk crystal, with five atomic planes. Its lowest layers are held at the bulk's places, and their cut bonds are capped with H. Its top was annealed with the learned potential PET-MAD-S 1.6, and r²SCAN+rVV10 then chose among several forms. Its cell has 123 atoms. This is the cleaved face, whose threefold Si and twofold N atoms have states in the gap. The crystal's own narrow channels run straight through the slab, to its held back. So a structure in which the slab's atoms have moved far can count some of that gain as binding.", "method": "Plane-wave PAW DFT, with a dipole correction, a 2×2 k-mesh and 0.03 eV of Gaussian smearing, from which the energies are extrapolated to none. r²SCAN+rVV10 (cutoff 510 eV) chose the structures. PBEsol (510 eV) and rev-vdW-DF2 (510 eV) relaxed those again wherever they give a value, with no wider search. All are on r²SCAN+rVV10's lattice. HSE06+D3(BJ) (510 eV) gives single points on r²SCAN+rVV10's structures. In the DFT code each final energy had a search for lower electronic states with collinear spins, which doesn't try every magnetic order. There is no spin–orbit, zero-point or thermal term, and no vibrations were calculated. The free atom is in each method's lowest state, which needn't be the real atom's.", "search": "The learned potentials PET-MAD-S v1.6.0 and PET-OMat-S v1.0.0 (with D3) and a third one relaxed 522 random, grown and altered starts, some of them as deep as the lone adatom, and any that split or came within 4.3 Å of its periodic image was dropped. r²SCAN+rVV10 at 450 eV on a 1×1 k-mesh shifted off Γ began to relax 22 of their low structures, and went on with 8, of which 3 had the full settings. A potential also chose some of the relaxations' steps, but every structure here ends on DFT's own forces (at most 0.06 eV/Å, or 0.08 in the other relaxed methods). The lone adatom was relaxed from a structure that another search had found.", "definitions": "A cluster is heaped if an atom sits on top of others, or stands over 1.2 Å above one and clearly further from the slab, so an upright one counts. Any other is called flat, and can be tilted, puckered or even three-dimensional. Either may be a saddle. One under which a bond of the slab has parted counts apart, as reacted. Reactions, alloying and defects weren't searched for. But for their difference, the energies are of the lower of flat and heaped, and a positive binding is a gain.", "known_errors": "This method missed our own marks against measurements. In r²SCAN+rVV10, dimers' binding on metals had a median error of 47% (0.09 eV; always guessing the measured median gives 34%), too strong in 6 of 14, with the right sign in 10 of 11 changes over 0.1 eV. Lone atoms' binding, nearly all on metals, had a median error of 26% (0.53 eV; always guessing the measured median gives 15%), too strong in 21 of 26, with the right sign in 48 of 62 changes over 0.1 eV. Whether the flat cluster of six is the lower gave the observed wetting in 50 of 59 pairs, and wrongly said 'wets' in 9 and 'does not wet' in 0, while guessing that metals alone are wetted gets 50. No nitride, silica or passivated face was among these. A search of twice the effort from another seed, on 25 random pairs of this sort, ended over 0.1 eV lower for 8 of 129 structures and as much higher for 1 (by at most 1.2 eV, or 11% of that one's binding against free atoms). It found 6 forms that the first hadn't, and missed 3. With a denser mesh (and a metal one layer thicker) or a wider sheet, the binding per atom of 12 clusters of four against free atoms moved by at most 0.09 eV (2%). Heaped less flat moved by at most 0.11 eV (10% of its mean size), but for one case whose new search missed the lowest heap, by 2.0 eV.", "doubts": ["Some of these results are doubtful; see the notes after them."], "energies_eV": {"heaped less flat, for the whole cluster (positive if flat is lower)": {"r²SCAN+rVV10": 2.12, "PBEsol": 1.65, "rev-vdW-DF2": 1.78, "HSE06+D3(BJ)": 1.75}, "binding per atom, against lone adatoms": {"r²SCAN+rVV10": -0.17, "PBEsol": 0.03, "rev-vdW-DF2": 0.09, "HSE06+D3(BJ)": -0.06}, "binding of the last atom, against a lone adatom": {"r²SCAN+rVV10": -0.14, "PBEsol": 0.11, "rev-vdW-DF2": 0.2}, "energy per atom over the bulk metal": {"r²SCAN+rVV10": -1.63, "PBEsol": -1.46, "rev-vdW-DF2": -1.59}, "binding per atom, against free atoms": {"r²SCAN+rVV10": 3.45, "PBEsol": 3.18, "rev-vdW-DF2": 2.96, "HSE06+D3(BJ)": 3.44}, "binding against two clusters, of 2 and 2 atoms": {"r²SCAN+rVV10": -0.23, "PBEsol": 0.01, "rev-vdW-DF2": 0.08, "HSE06+D3(BJ)": -0.09}}, "agreement_on_the_sign": {"heaped less flat, for the whole cluster (positive if flat is lower)": "all 4 methods agree", "binding per atom, against lone adatoms": "the methods disagree"}, "structures_in_r²SCAN+rVV10": {"surface_cell_ang": [[13.16, 0.0], [-6.58, 11.4]], "flat": {"shape": "planar", "raised_atoms": 0, "distances_between_neighbours_ang": [3.46, 3.55, 3.58], "each_atom's_nearest_in_the_slab_ang": ["N 2.15, N 2.20, N 2.34", "N 2.22, N 2.28, N 2.31", "N 2.11, N 2.22, N 2.38", "N 2.08, N 2.24, N 2.38"], "heights_over_the_clean_slab's_highest_atom_but_H_ang": [0.53, 0.12, 0.53, 0.54], "largest_move_of_a_slab_atom_but_H_ang": 0.45, "bader_charge_e": 6.67, "atoms'_Hirshfeld_moments_muB": [0.0, 0.0, 0.0, 0.0], "moment_of_the_cell_muB": 2.0, "highest_filled_and_lowest_empty_level_on_the_mesh_from_the_vacuum_eV": [-3.96, -2.34], "binding_within_the_cluster_lifted_off_and_frozen_eV": 0.55, "binding_of_that_frozen_cluster_to_the_slab_eV": 13.25, "distance_to_its_periodic_image_ang": 7.7, "atoms_from_its_middle_ang": ["Mg -1.17 -3.32 0.10", "Mg -0.01 0.04 -0.31", "Mg -2.29 2.61 0.10", "Mg 3.46 0.67 0.11"], "nearest_slab_atoms_ang": ["N 4.49 2.31 -0.65", "N -4.26 2.74 -0.63", "N -0.22 -5.09 -0.65", "N -1.78 -1.35 -0.68", "N -0.24 2.22 -0.68", "N 2.07 -0.91 -0.67", "N -2.16 -3.78 -1.97", "N 4.35 -0.03 -1.98", "N -2.15 3.74 -1.99", "Si -1.47 -2.15 -2.16", "Si -2.66 0.15 -0.53", "Si -1.09 2.33 -2.17", "Si 1.49 2.21 -0.53", "Si 2.60 -0.23 -2.16", "Si 1.17 -2.37 -0.50", "N -2.17 0.96 -2.15", "N 0.26 -2.41 -2.13", "N 1.94 1.37 -2.14", "Si -3.90 3.55 -2.06", "Si 5.09 1.58 -2.06", "Si -1.17 -5.23 -2.08", "Si 1.39 -5.21 -0.90", "Si 3.98 3.91 -0.59", "Si -5.40 1.46 -0.58"]}, "heaped": {"shape": "three-dimensional", "raised_atoms": 3, "distances_between_neighbours_ang": [3.08, 3.09, 3.09, 3.21, 3.21, 3.21], "each_atom's_nearest_in_the_slab_ang": ["N 2.38, N 2.38, N 2.38, N 2.40, N 2.40, N 2.40", "N 2.04", "N 2.04", "N 2.04"], "heights_over_the_clean_slab's_highest_atom_but_H_ang": [-1.21, 1.46, 1.46, 1.46], "largest_move_of_a_slab_atom_but_H_ang": 0.5, "atoms'_Hirshfeld_moments_muB": [0.0, 0.0, 0.0, 0.0], "moment_of_the_cell_muB": 0.0, "highest_filled_and_lowest_empty_level_on_the_mesh_from_the_vacuum_eV": [-3.76, -2.23], "binding_within_the_cluster_lifted_off_and_frozen_eV": 1.72, "binding_of_that_frozen_cluster_to_the_slab_eV": 9.97, "distance_to_its_periodic_image_ang": 10.5, "atoms_from_its_middle_ang": ["Mg 0.00 0.00 -2.00", "Mg -0.98 1.49 0.67", "Mg -0.80 -1.59 0.67", "Mg 1.78 0.11 0.67"], "nearest_slab_atoms_ang": ["N -1.81 -1.24 -1.07", "N -0.17 2.19 -1.07", "N 1.98 -0.94 -1.07", "N 1.92 1.34 -2.51", "N 0.20 -2.34 -2.51", "N -2.12 1.00 -2.51", "Si 1.55 2.14 -0.88", "Si -2.63 0.28 -0.88", "Si 1.08 -2.41 -0.88", "Si 2.72 -0.23 -2.45", "Si -1.17 2.47 -2.45", "Si -1.56 -2.24 -2.45", "N -0.22 2.38 -3.95", "N 2.17 -1.00 -3.95", "N -1.95 -1.38 -3.95", "Si 1.51 2.20 -3.95", "Si -2.66 0.21 -3.95", "Si 1.15 -2.41 -3.95"]}}, "states_in_HSE06+D3(BJ)": {"flat": {"moment_of_the_cell_muB": 2.0, "highest_filled_and_lowest_empty_level_on_the_mesh_from_the_vacuum_eV": [-4.27, -1.99]}, "heaped": {"moment_of_the_cell_muB": 0.0, "highest_filled_and_lowest_empty_level_on_the_mesh_from_the_vacuum_eV": [-3.95, -2.06]}, "clean slab": {"band_edges_from_the_vacuum_on_a_3x3_mesh_through_Gamma_eV": [-6.75, -3.02]}, "D3's_part_of_heaped_less_flat_which_can_jump_with_coordination_eV": 0.0}, "lone_adatom": {"binding_against_the_free_atom_eV": {"r²SCAN+rVV10": 3.62, "PBEsol": 3.15, "rev-vdW-DF2": 2.87, "HSE06+D3(BJ)": 3.5}, "in_r²SCAN+rVV10": {"each_atom's_nearest_in_the_slab_ang": ["N 2.09, N 2.09, N 2.13"], "heights_over_the_clean_slab's_highest_atom_but_H_ang": [0.04], "largest_move_of_a_slab_atom_but_H_ang": 0.37, "bader_charge_e": 1.71, "atoms'_Hirshfeld_moments_muB": [0.1], "moment_of_the_cell_muB": 2.0, "highest_filled_and_lowest_empty_level_on_the_mesh_from_the_vacuum_eV": [-5.11, -3.42]}}, "free_atom's_unpaired_electrons": {"r²SCAN+rVV10": 0.0, "PBEsol": 0.0, "rev-vdW-DF2": 0.0, "HSE06+D3(BJ)": 0.0}, "bulk_metal_cohesive_energy_eV": {"r²SCAN+rVV10": 1.82, "PBEsol": 1.72, "rev-vdW-DF2": 1.37}, "clean_slab_in_r²SCAN+rVV10": {"band_edges_from_the_vacuum_on_a_3x3_mesh_through_Gamma_eV": [-6.19, -3.34]}, "other_runs": "Those of the lone adatom, the clean slab and the other references are in this pair's record of two atoms, and each smaller cluster's in its own.", "notes_on_the_results": {"doubts": ["An atom of the heaped cluster of 3 lies 1.1 Å below the slab's highest atom but H, and so in the surface or a hollow of it.", "An atom of the heaped cluster lies 1.2 Å below the slab's highest atom but H, and so in the surface or a hollow of it.", "The lone adatom is only metastable. A separate search found one that stretches or opens a bond of the surface, and is more strongly bound by 0.56 eV in r²SCAN+rVV10 (13% of its binding), 0.80 eV in PBEsol (20% of its binding) and 0.49 eV in rev-vdW-DF2 (15% of its binding)."]}, "run_times": ["relaxations with a learned potential, and not DFT, 5 runs (127 atoms): 1 to 23 s each on one shared H100.", "search for a cluster's structures on the learned potential PET-MAD-S v1.6.0 (127 atoms): 991 s on 8 vCPUs (Intel Xeon).", "search for a cluster's structures on the learned potential PET-OMat-S v1.0.0 (127 atoms): 580 s on 8 vCPUs (Intel Xeon).", "r²SCAN+rVV10 points of a first look at a cluster, in the DFT code, 5 runs (127 atoms): 11 to 19 s each on one H100.", "r²SCAN+rVV10 points of a first look at a cluster (first steps chosen on PET-MAD-S v1.6.0, corrected to them), in the DFT code, 8 runs (127 atoms): 20 to 45 s each on one H100.", "r²SCAN+rVV10 points of a first look at a cluster (first steps chosen on PET-OMat-S v1.0.0, corrected to them), in the DFT code, 9 runs (127 atoms): 19 to 29 s each on one H100.", "r²SCAN+rVV10 points that relax a cluster (first steps chosen on PET-OMat-S v1.0.0, corrected to them), in the DFT code, 5 runs (127 atoms): 16 to 40 s each on one H100.", "r²SCAN+rVV10 points that relax a cluster (first steps chosen on PET-MAD-S v1.6.0, corrected to them), in the DFT code, 3 runs (127 atoms): 45 to 79 s each on one H100.", "r²SCAN+rVV10 points that relax a cluster, with the search for lower states (first steps chosen on PET-OMat-S v1.0.0, corrected to them), in the DFT code, 2 runs (127 atoms): 25 to 42 s each on one H100.", "r²SCAN+rVV10 points that relax a cluster, with the search for lower states (first steps chosen on PET-MAD-S v1.6.0, corrected to them), in the DFT code (127 atoms): 45 s on one H100.", "search for a cluster's structures at the lone adatom's depth, on the learned potential PET-MAD-S v1.6.0 (127 atoms): 470 s on 16 vCPUs (AMD EPYC).", "search for a cluster's structures at the lone adatom's depth, on the learned potential PET-OMat-S v1.0.0 (127 atoms): 187 s on 16 vCPUs (Intel Xeon).", "PBEsol points that relax a cluster, with the search for lower states (first steps chosen on PET-OMat-S v1.0.0, corrected to them), in the DFT code, 2 runs (127 atoms): 25 to 30 s each on one H100.", "rev-vdW-DF2 points that relax a cluster, with the search for lower states (first steps chosen on PET-OMat-S v1.0.0, corrected to them), in the DFT code, 2 runs (127 atoms): 22 to 34 s each on one H100.", "HSE06+D3(BJ) single point of a cluster on its slab, with the search for lower states, in the DFT code, 2 runs (127 atoms): 43 to 67 s each on one H100.", "r²SCAN+rVV10 single points of a cluster lifted off its slab, with the search for lower states, in the DFT code, 2 runs (4 atoms): 11 s each on one H100."]}